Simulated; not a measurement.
{"film": "amorphous In–Ga–Zn oxide (In:Ga:Zn = 2:1:1)", "defect": "one added O", "series": "Added O atoms in amorphous In–Ga–Zn oxide (In:Ga:Zn = 2:1:1), from site to site", "method": "Plane-wave PAW DFT in our DFT code, at the one k-point (¼, ¼, ¼) and at the film's own fixed lattice. r²SCAN found the structures, with the middle of a smooth cutoff at 330 eV in the searches and then at 540 eV. HSE06, DD-PBE0 and HISS are single points at those structures, at 510 eV. DD-PBE0 has 1/ε∞ = 0.267 of exact exchange, by the film's calculated ε∞, and HISS is a double range-separated hybrid. An even number of electrons was relaxed without spin, and then tested for a lower magnetic state in r²SCAN, but in the hybrids only at a peroxide's saddles with a narrow gap. \"HSE06, relaxed\" is no single point, but has each structure converged again in HSE06. At each charge DFT relaxed starting structures about the site. Where a first round of those gave a form of the wanted sort, with an even number of electrons, a learned potential proposed more. The lowest form of that sort was taken, which needn't be the lowest in the cell. Where hops were searched, it then settled, step by step, into any lower minimum that it reaches with its charge kept, either over less than 0.2 eV or, if that minimum is no hop away, by a way no higher than its lowest hop. The film wasn't annealed about it. At −2 the added O is an oxide ion like the rest, and is taken to be the one that is left over when all O are matched to the perfect film's sites by the least movement. At 0 two O are bonded, as a peroxide. The first starts lay within about 3.5 Å of the chosen O, and were followed wherever they relaxed to. The charge −1, which has one hole within 4.2 Å of the added O, was searched from their forms. A single hole counts as trapped if two atoms have at least 0.45 of its spin in r²SCAN, by Hirshfeld's moments. r²SCAN tends to spread a hole, and to distort the film too little about it. It may find none where a hybrid would, and the hybrids' single points may bind one too weakly. That, or a missed form, would make the correlation energy U too low. So a hole was also relaxed in HSE06 directly, with the metals pushed back from one O near the defect, and the spin set there. It began from r²SCAN's lowest minimum, or from the form with no hole, and r²SCAN's starts may include its result. In \"HSE06, relaxed\", levels and comparisons between sites take the lower of the two forms, unless that hole went over 4.2 Å away. Where it's over 0.1 eV the lower, those comparisons leave out the other methods' values that involve this charge, as a film's means always do. They leave out those values in every method where HSE06's hole didn't stay at the defect, and r²SCAN's lies over 0.2 eV above one that spread or went elsewhere. A hop moves the defect by over 1.5 Å, or changes which anions are bonded to each other. It keeps its charge all the way, and in r²SCAN has a barrier back of at least 0.15 eV. Ways on which the charge leaves for a band weren't aimed at, and don't count. An oxide ion often moves by pushing on the next, so any O within 3 Å of it may make that move. But where the spare's own place moves no more than 1.5 Å, it's called a rearrangement, and isn't ranked among the ion's hops. A peroxide's paths were searched without spin, so a lower one on which its two holes part would be missed. A hop's barrier is r²SCAN's highest saddle over the start, with no zero-point energy or correction for images. Where it has several, those within 0.1 eV of that one were tested too, and some lower ones, as where its prefactor is large. So was every saddle at which a peroxide's bond is over 1.6 Å long, or shared with a third O, as the hybrids raise those. Its rate adds the waiting time over any of them that lengthens the wait by a quarter or more in some method. An untested one may still be the slowest. A rate is along that one way, and counts no time in any minimum but the start. A hop's end may fall further. A single hop may be undone, so these aren't the activation energies of diffusion. Climbing-image nudged elastic bands (NEBs) ran towards the likeliest neighbouring minima. A saddle was sought at each hump, and any that converged was relaxed down both sides, until saddles, or NEBs with no hump, joined the two ends, or a few rounds had run. The lowest hops found are given, with each sort of end in turn. Rates are from harmonic transition-state theory with quantum modes and no thermal expansion, times Skodje and Truhlar's tunnelling factor for a parabolic barrier. A prefactor is one saddle's rate divided by exp(−barrier/kT), so it includes the zero-point energy, which the barrier leaves out. Every method's rate has r²SCAN's prefactor, in which any other mode within 15 cm⁻¹ of zero counts as 15. The modes are the whole cell's, at the lower cutoff. Structures and charges are r²SCAN's. A way that was still unjoined after a few rounds of NEBs was dropped, unless those put it under every joined hop, in which case more were run. In, Ga and Zn count as bonded to O, F or N within 2.65, 2.35 and 2.5 Å, and to Cl within 0.35 more. Two anions are bonded within 2.1 Å, or 2.3 with Cl. A metal's count of O leaves out an added O₂. Its bond to O is broken or made if it passes that length by 0.15 Å on both sides.", "film's_making": "The film is modelled by 8 cubic, periodic and stoichiometric cells of 171 atoms, with no surface and no hydrogen of their own. A learned potential cooled each from a melt, at 10 K/ps from 1,900 to 700 K, at no pressure. r²SCAN relaxed the cells to zero pressure, though a cube keeps a shear stress of about 1 GPa, and aged them: it put a vacancy (neutral, and +2) or a proton at each O, or a hydride beside each metal atom, relaxed, undid that and relaxed again, and kept any form that was over 0.04 eV lower with no O–O or metal–metal bond. A wider search can still find lower ones. A sputtered or ALD film isn't made so, and its structure may differ.", "known_errors": "At 14 sites of seven such defects in two compositions, r²SCAN's search was repeated with about twice the starts and paths. Two, of F and Cl in an O's place, found lower starts and hadn't ended. Of the others' 14 lowest barriers, eight stayed within 0.05 eV, and six fell, by 3 to 23%, so a lower hop is often missed. Converged again in cells four times as large, in r²SCAN at the lower cutoff, 13 barriers moved by 0.06 eV (root mean square; 4% of their mean), and one of them by about 20%. Another, which moves 26 atoms, didn't converge there. At the same structures, 94 r²SCAN barriers, none of them O₂'s, differed in VASP by 0.05 eV (root mean square; 4% of their mean), and the oxide ion's by 9%. Against the RPA at the same structures, 131 barriers of F, Cl, N₂ and the oxide ion differed by 8% in r²SCAN, 4% in HSE06, 5% in DD-PBE0 and 14% in HISS (root mean squares, over their mean of 1.3 eV). But 31 of a peroxide were on average 5% under the RPA's in r²SCAN, and 28% over it in HSE06, 33% in DD-PBE0 and 55% in HISS. These defects' prefactors weren't tested, and nor was the harmonic approximation.", "lab_check": "We know of no measured barrier or rate that is surely this defect's, so these values are unchecked.", "cell": {"atoms": "In36 Ga18 Zn18 O99", "side_Å": 13.0, "film's_density_g/cm³": 6.1}, "site": "cell 6, site 99, an O that was chosen at random, apart from its cell's others", "charges": [{"charge": "−2", "start": {"it_is": "an oxide ion", "its_anions": [{"atom": "O", "its_metals_(and_how_many_O_each_has)": "Zn at 1.98 Å (4 O), Zn at 2.05 Å (4 O), Zn at 2.09 Å (4 O), In at 2.23 Å (6 O)", "Bader_charge_e": -1.28}]}, "other_charges'_lowest_forms,_with_electrons_at_the_conduction_edge": {"0": {"away_Å": 8.8, "over_this_start,_with_that_move_but_no_barrier_eV": {"r²SCAN": 1.59, "HSE06": 1.78, "DD-PBE0": 2.51, "HISS": 2.56, "HSE06, relaxed": 1.85}}, "−1": {"away_Å": 0.7, "over_this_start,_with_that_move_but_no_barrier_eV": {"r²SCAN": 0.98, "HSE06": 1.28, "DD-PBE0": 1.65, "HISS": 1.7, "HSE06, relaxed": 1.32}}}, "search": "47 relaxations at neighbouring places, 29 NEBs and 30 saddles, some of which may be the same", "hops": [{"hop": "the spare oxide ion moves on", "the_spare's_place_moves,_whichever_O_takes_it,_by_Å": 3.82, "saddles_on_the_way": 1, "film's_change": {"furthest_move": "O by 1.78 Å", "move_over_0.5_Å": "3 O and 1 Zn", "bonds_broken": "2 In–O and 2 Zn–O", "bonds_made": "2 In–O and 2 Zn–O"}, "saddle": {"its_unstable_mode_moves_most": "O", "moving_O's_metals": "Ga at 1.81 Å (4 O), Zn at 1.83 Å (4 O)", "atoms_within_3.5_Å_of_the_moving_O_xyz": "O 0.00 0.00 0.00; Ga 0.96 -1.32 -0.77; Zn 0.36 0.99 1.50; O -1.53 -2.17 0.10; O 0.38 -1.00 -2.49; Zn 0.81 0.83 -2.52; O 2.78 -0.89 -0.54; In -2.87 -0.71 -0.42; O 2.12 1.86 1.13; O -0.06 -0.31 3.03; In -1.29 -1.83 2.16; O -2.89 1.37 -0.53; O -2.74 -0.26 1.86; O 0.89 -3.19 -0.69; O -0.85 1.87 -2.72; O -0.61 2.52 2.22", "imaginary_wavenumber_cm⁻¹": 92}, "end": {"it_is": "an oxide ion", "its_anions": [{"atom": "O", "its_metals_(and_how_many_O_each_has)": "Ga at 1.85 Å (4 O), Zn at 1.85 Å (4 O), Zn at 2.00 Å (4 O)", "Bader_charge_e": -1.29}]}, "end_over_the_start_eV": {"r²SCAN": 0.53, "HSE06": 0.52, "DD-PBE0": 0.53, "HISS": 0.56, "HSE06, relaxed": 0.5}, "barrier_eV": {"r²SCAN": 0.74, "HSE06": 0.79, "DD-PBE0": 0.8, "HISS": 0.87, "HSE06, relaxed": 0.79}, "barrier's_range_across_methods": {"eV": 0.13, "percent_of_their_mean": 16}, "zero-point_change_eV": -0.03, "rates": {"100 °C": {"prefactor_THz": 20.0, "log10_of_the_rate_per_second": {"r²SCAN": 3.3, "HSE06": 2.6, "DD-PBE0": 2.5, "HISS": 1.6, "HSE06, relaxed": 2.7}, "range_in_decades": 1.7}, "250 °C": {"prefactor_THz": 18.0, "log10_of_the_rate_per_second": {"r²SCAN": 6.2, "HSE06": 5.7, "DD-PBE0": 5.6, "HISS": 4.9, "HSE06, relaxed": 5.7}, "range_in_decades": 1.2}, "400 °C": {"prefactor_THz": 18.0, "log10_of_the_rate_per_second": {"r²SCAN": 7.7, "HSE06": 7.3, "DD-PBE0": 7.3, "HISS": 6.8, "HSE06, relaxed": 7.4}, "range_in_decades": 1.0}}}, {"hop": "the spare oxide ion moves on", "the_spare's_place_moves,_whichever_O_takes_it,_by_Å": 3.73, "saddles_on_the_way": 2, "film's_change": {"furthest_move": "O by 1.60 Å", "move_over_0.5_Å": "6 O, 1 In and 1 Zn", "bonds_broken": "4 In–O and 1 Zn–O", "bonds_made": "4 In–O and 1 Zn–O"}, "saddle": {"its_unstable_mode_moves_most": "O", "moving_O's_metals": "Zn at 1.89 Å (4 O), Zn at 1.89 Å (5 O), Zn at 1.92 Å (4 O)", "atoms_within_3.5_Å_of_the_moving_O_xyz": "O 0.00 0.00 0.00; Zn -0.42 1.24 1.36; Zn 0.84 -1.69 0.11; Zn -0.20 0.00 -1.91; O 1.54 1.44 1.81; In 2.28 1.59 -0.15; O 1.61 0.82 -2.13; O -0.06 -1.94 -2.12; O -1.37 1.46 -2.21; O -0.72 -0.02 2.92; O -0.84 -2.88 0.56; O 1.38 -1.85 2.11; In -1.24 -1.92 2.39; O 2.66 -2.04 -0.60", "imaginary_wavenumber_cm⁻¹": 115}, "end": {"it_is": "an oxide ion", "its_anions": [{"atom": "O", "its_metals_(and_how_many_O_each_has)": "Zn at 2.01 Å (4 O), In at 2.22 Å (6 O), In at 2.25 Å (6 O), In at 2.28 Å (7 O)", "Bader_charge_e": -1.29}]}, "end_over_the_start_eV": {"r²SCAN": 0.65, "HSE06": 0.61, "DD-PBE0": 0.6, "HISS": 0.51, "HSE06, relaxed": 0.61}, "barrier_eV": {"r²SCAN": 0.8, "HSE06": 0.79, "DD-PBE0": 0.79, "HISS": 0.72, "HSE06, relaxed": 0.79}, "barrier's_range_across_methods": {"eV": 0.09, "percent_of_their_mean": 11}, "zero-point_change_eV": 0.03, "rates": {"100 °C": {"prefactor_THz": 0.44, "log10_of_the_rate_per_second": {"r²SCAN": 0.8, "HSE06": 1.0, "DD-PBE0": 1.0, "HISS": 2.0, "HSE06, relaxed": 1.0}, "range_in_decades": 1.2}, "250 °C": {"prefactor_THz": 0.54, "log10_of_the_rate_per_second": {"r²SCAN": 4.0, "HSE06": 4.1, "DD-PBE0": 4.2, "HISS": 4.8, "HSE06, relaxed": 4.1}, "range_in_decades": 0.8}, "400 °C": {"prefactor_THz": 0.59, "log10_of_the_rate_per_second": {"r²SCAN": 5.8, "HSE06": 5.8, "DD-PBE0": 5.9, "HISS": 6.4, "HSE06, relaxed": 5.9}, "range_in_decades": 0.7}}}], "barriers_of_the_other_hops_that_were_found,_in_r²SCAN_at_the_lower_cutoff_eV": [1.46, 1.5, 1.61, 1.85, 1.98], "notes": ["While its hops were searched, it settled 0.13 eV under the first search's lowest form, in r²SCAN, and they start from there."]}, {"charge": "0", "start": {"it_is": "a peroxide ion", "bonds": ["O–O at 1.473 Å"], "its_anions": [{"atom": "O", "its_metals_(and_how_many_O_each_has)": "Zn at 2.06 Å (6 O), In at 2.18 Å (6 O), In at 2.40 Å (6 O)", "Bader_charge_e": -0.69}, {"atom": "O", "its_metals_(and_how_many_O_each_has)": "In at 2.16 Å (6 O), In at 2.19 Å (5 O), Zn at 2.28 Å (6 O)", "Bader_charge_e": -0.72}]}, "other_charges'_lowest_forms,_with_electrons_at_the_conduction_edge": {"−1": {"away_Å": 8.5, "over_this_start,_with_that_move_but_no_barrier_eV": {"r²SCAN": -0.61, "HSE06": -0.49, "DD-PBE0": -0.85, "HISS": -0.86, "HSE06, relaxed": -0.53}}, "−2": {"away_Å": 8.8, "over_this_start,_with_that_move_but_no_barrier_eV": {"r²SCAN": -1.59, "HSE06": -1.78, "DD-PBE0": -2.51, "HISS": -2.56, "HSE06, relaxed": -1.85}}}, "search": "36 relaxations at neighbouring places, 23 NEBs and 30 saddles, some of which may be the same", "hops": [{"hop": "the O–O bond passes to another pair of O", "saddles_on_the_way": 3, "film's_change": {"furthest_move": "O by 2.41 Å", "move_over_0.5_Å": "3 O, 1 In and 1 Zn", "bonds_broken": "4 In–O and 1 Zn–O", "bonds_made": "4 In–O"}, "saddle": {"its_unstable_mode_moves_most": "O", "bonds": ["O–O at 2.028 Å", "O–O at 1.962 Å"], "its_anions": [{"atom": "O", "its_metals_(and_how_many_O_each_has)": "Zn at 2.02 Å (5 O), In at 2.18 Å (6 O), In at 2.21 Å (6 O)", "Bader_charge_e": -0.7}, {"atom": "O", "its_metals_(and_how_many_O_each_has)": "In at 2.05 Å (5 O), In at 2.16 Å (6 O), In at 2.24 Å (6 O)", "Bader_charge_e": -1.03}, {"atom": "O", "its_metals_(and_how_many_O_each_has)": "Zn at 2.21 Å (5 O), In at 2.25 Å (6 O), In at 2.26 Å (5 O), In at 2.33 Å (6 O)", "Bader_charge_e": -1.03}], "moving_O's_metals": "Zn at 2.02 Å (5 O), In at 2.18 Å (6 O), In at 2.21 Å (6 O)", "atoms_within_3.5_Å_of_the_moving_O_xyz": "O 0.00 0.00 0.00; O -0.47 -1.33 -1.37; Zn -1.98 -0.02 -0.40; O 0.37 1.73 0.99; In 0.52 1.71 -1.24; In 1.54 -1.58 -0.22; O 2.23 0.03 -1.36; O -2.28 -0.01 1.53; O -1.55 1.96 -1.27; In -0.95 1.47 2.54; O -0.14 -1.92 2.60; O 0.64 -3.33 0.40; O 1.99 0.37 2.80; O 0.62 1.02 -3.25", "imaginary_wavenumber_cm⁻¹": 296}, "end": {"it_is": "a peroxide ion", "bonds": ["O–O at 1.492 Å"], "its_anions": [{"atom": "O", "its_metals_(and_how_many_O_each_has)": "In at 2.07 Å (5 O), In at 2.22 Å (6 O), In at 2.55 Å (6 O)", "Bader_charge_e": -0.72}, {"atom": "O", "its_metals_(and_how_many_O_each_has)": "In at 2.16 Å (6 O), Zn at 2.22 Å (5 O), In at 2.39 Å (6 O)", "Bader_charge_e": -0.7}]}, "end_over_the_start_eV": {"r²SCAN": 0.16, "HSE06": 0.14, "DD-PBE0": 0.14, "HISS": 0.12, "HSE06, relaxed": 0.13}, "barrier_eV": {"r²SCAN": 1.02, "HSE06": 1.44, "DD-PBE0": 1.49, "HISS": 1.77, "HSE06, relaxed": 1.43}, "barrier's_range_across_methods": {"eV": 0.76, "percent_of_their_mean": 53}, "zero-point_change_eV": -0.02, "rates": {"100 °C": {"prefactor_THz": 3.7, "log10_of_the_rate_per_second": {"r²SCAN": -1.2, "HSE06": -6.9, "DD-PBE0": -7.6, "HISS": -11.4, "HSE06, relaxed": -6.8}, "range_in_decades": 10.2}, "250 °C": {"prefactor_THz": 3.2, "log10_of_the_rate_per_second": {"r²SCAN": 2.7, "HSE06": -1.4, "DD-PBE0": -1.9, "HISS": -4.6, "HSE06, relaxed": -1.3}, "range_in_decades": 7.3}, "400 °C": {"prefactor_THz": 3.0, "log10_of_the_rate_per_second": {"r²SCAN": 4.9, "HSE06": 1.7, "DD-PBE0": 1.3, "HISS": -0.8, "HSE06, relaxed": 1.8}, "range_in_decades": 5.7}}}], "barriers_of_the_other_hops_that_were_found,_in_r²SCAN_at_the_lower_cutoff_eV": [1.08, 1.31, 1.39, 1.66, 1.76], "notes": ["In r²SCAN, HSE06, DD-PBE0, HISS and relaxed HSE06, another charge's lowest form lies under the top of every hop that was found, so it may sooner change its charge in a film that has free electrons. Doing so in place may take more."]}], "note_on_the_runs": "A run of rough relaxations has up to four, with the time of all and the steps of the longest.", "run_times": ["rough r²SCAN relaxations of a search, in our DFT code, 22 runs (172 atoms): 321 to 3,940 s each on 4 vCPUs (AMD EPYC, AMD EPYC 9755, Intel Xeon).", "rough r²SCAN bands, with their saddles and descents, in our DFT code, 52 runs (172 atoms): 266 to 5,714 s each on 4 vCPUs (AMD EPYC, AMD EPYC 9755, Intel Xeon).", "r²SCAN saddle search and single point, in our DFT code, 3 runs (172 atoms): 192 to 632 s each on 8 vCPUs (AMD EPYC, Intel Xeon).", "single points in HSE06, DD-PBE0, HISS, with the search for lower states, in our DFT code, 6 runs (172 atoms): 39 to 47 s each on one H100.", "HSE06 saddle search and single point, in our DFT code, 3 runs (172 atoms): 31 to 37 s each on one H100.", "r²SCAN relaxation and single point, in our DFT code, 3 runs (172 atoms): 150 to 281 s each on 8 vCPUs (AMD EPYC, Intel Xeon).", "HSE06 relaxation and single point, in our DFT code, 3 runs (172 atoms): 23 to 31 s each on one H100.", "the whole cell's rough r²SCAN force constants, by finite differences, in our DFT code, 5 runs (172 atoms): 194 to 299 s each on one H100."]}